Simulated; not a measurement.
{"series": "Adsorption of oxidants on Ir(111), with a quarter layer of O in fcc hollows (2×2)", "what_changes": "the oxidant", "about": "These values are gathered from the members' own records, and the series may have further members that aren't given here. A pair of members is compared in the methods that have both. The methods disagree on it if two put it in opposite orders, each by more than any stated margin, and it's otherwise too close to tell if one is within that margin. Signs are counted likewise. A percentage is null where the mean size is within the margin. Agreement between methods doesn't show that they're right.", "quantities": [{"quantity": "adsorption energy, in eV", "methods_and_checks": ["Plane-wave PAW DFT, with one adsorbate in a periodic slab's cell. A learned potential proposed the poses, r²SCAN+rVV10 relaxed the best, and the other functionals took its lowest structure, which they relaxed again on metals and left as it was elsewhere, so another form may be lower in them. Each value is for the lowest structure found in which the adsorbate stays whole, counted from the clean slab and the free adsorbate, and is negative for binding. A member that reacted in every start, or in effect in its lowest structure, is missing. Reactions weren't searched for and no barrier was calculated, so a member with no remark on a lower product may be only metastable too. Members can also differ in their cell, as each one's coverage shows, and unlike surfaces in their slab's thickness and in how fully they're ended."], "members": [{"member": "H2O", "note": "1.0 per nm²; O bonded to the surface's Ir at 2.23 Å; its class is unchecked against measurements", "r²SCAN+rVV10": -0.9, "rev-vdW-DF2": -0.72, "vdW-DF2": -0.49, "RPBE": -0.25}, {"member": "H2O2", "note": "1.0 per nm²; O bonded to the surface's Ir at 2.19 Å, hydrogen-bonded; the search also met a lower product of a reaction, at -3.45 eV in r²SCAN+rVV10; its class is unchecked against measurements", "r²SCAN+rVV10": -1.01, "rev-vdW-DF2": -0.81, "vdW-DF2": -0.59, "RPBE": -0.21}, {"member": "O2", "note": "1.0 per nm²; O bonded to the surface's Ir at 1.99 Å; its class is unchecked against measurements", "r²SCAN+rVV10": -1.24, "rev-vdW-DF2": -1.26, "vdW-DF2": -1.01, "RPBE": -0.47}, {"member": "O3", "note": "1.0 per nm²; O bonded to the surface's Ir at 1.94 Å; the search also met a lower product of a reaction, at -4.63 eV in r²SCAN+rVV10; its class is unchecked against measurements; its own record has a doubt", "r²SCAN+rVV10": -2.77}, {"member": "N2O", "note": "1.0 per nm²; N bonded to the surface's Ir at 2.00 Å; the search also met a lower product of a reaction, at -2.41 eV in r²SCAN+rVV10; its class is unchecked against measurements", "r²SCAN+rVV10": -0.69, "rev-vdW-DF2": -0.57, "vdW-DF2": -0.25}, {"member": "CO2", "note": "1.0 per nm²; O partly bonded to the surface's Ir at 2.65 Å; its class is unchecked against measurements", "r²SCAN+rVV10": -0.35, "rev-vdW-DF2": -0.22, "vdW-DF2": -0.22}], "agreement": {"margin": 0.05, "all methods": {"on_each_member's_sign": {"agree": 5, "disagree": 0}, "on_each_pair's_order": {"agree": 8, "disagree": 0, "too_close_to_tell": 2}}, "rev-vdW-DF2 against r²SCAN+rVV10": {"on_each_member's_sign": {"agree": 5, "disagree": 0}, "on_each_pair's_order": {"agree": 10, "disagree": 0}, "mean_difference": 0.122, "mean_absolute_difference_as_percent_of_the_mean_size": 15.5, "mean_absolute_difference_in_changes_between_members_as_percent_of_their_mean_size": 23.8}, "vdW-DF2 against r²SCAN+rVV10": {"on_each_member's_sign": {"agree": 5, "disagree": 0}, "on_each_pair's_order": {"agree": 9, "disagree": 0, "too_close_to_tell": 1}, "mean_difference": 0.326, "mean_absolute_difference_as_percent_of_the_mean_size": 38.9, "mean_absolute_difference_in_changes_between_members_as_percent_of_their_mean_size": 38.6}, "RPBE against r²SCAN+rVV10": {"on_each_member's_sign": {"agree": 3, "disagree": 0}, "on_each_pair's_order": {"agree": 2, "disagree": 0, "too_close_to_tell": 1}, "mean_difference": 0.74, "mean_absolute_difference_as_percent_of_the_mean_size": 70.5, "mean_absolute_difference_in_changes_between_members_as_percent_of_their_mean_size": 44.1}}}]}